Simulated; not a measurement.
{"series": "S at the Σ5 (310)[001] symmetric tilt boundary of bcc metals", "what_changes": "the host", "about": "These values are gathered from the members' own records, and the series may have further members that aren't given here. A pair of members is compared in the methods that have both. The methods disagree on it if two put it in opposite orders, each by more than any stated margin, and it's otherwise too close to tell if one is within that margin. Signs are counted likewise. A percentage is null where the mean size is within the margin. Agreement between methods doesn't show that they're right.", "quantities": [{"quantity": "segregation energy, in eV: the guest's lowest form at the boundary less its lowest in the bulk, so negative where it's bound", "methods_and_checks": ["r²SCAN relaxations, from a learned potential's search, with the other methods as single points on those structures, scaled to their own lattices. They're at 0 K, with one guest in a small periodic cell. In our tests on 14 cases in metals, twice the area moved the lowest segregation energy by 0.04 eV on average (6% of the mean size, and at most 0.20 eV), and the change in the work of separation by 0.05 eV on average (5% of the mean size, and at most 0.39 eV). Harder searches on other potentials found a form over 0.05 eV lower, in the bulk or at the boundary, in none of 40 random cases, and on the faces in 1 of 40. This sort missed its lab check, of segregation energies in metals. Differences between guests' enthalpies in one metal were off by 0.43 eV, or 139% of their measured size. The median of three of our higher-energy boundaries stood for a polycrystal. Ours is the lowest site's energy at 0 K, while a measurement is made hot, and averages over many sites."], "members": [{"member": "Mo", "r²SCAN": -2.25, "PBEsol": -2.05, "RPBE": -2.01}, {"member": "W", "r²SCAN": -3.02, "PBEsol": -2.76, "RPBE": -2.58}], "agreement": {"margin": 0.05, "all methods": {"on_each_member's_sign": {"agree": 2, "disagree": 0}, "on_each_pair's_order": {"agree": 1, "disagree": 0}}, "PBEsol against r²SCAN": {"on_each_member's_sign": {"agree": 2, "disagree": 0}, "on_each_pair's_order": {"agree": 1, "disagree": 0}, "mean_difference": 0.23, "mean_absolute_difference_as_percent_of_the_mean_size": 8.7, "mean_absolute_difference_in_changes_between_members_as_percent_of_their_mean_size": 7.8}, "RPBE against r²SCAN": {"on_each_member's_sign": {"agree": 2, "disagree": 0}, "on_each_pair's_order": {"agree": 1, "disagree": 0}, "mean_difference": 0.34, "mean_absolute_difference_as_percent_of_the_mean_size": 12.9, "mean_absolute_difference_in_changes_between_members_as_percent_of_their_mean_size": 26.0}}}, {"quantity": "change in the ideal work of separation, in eV for each guest, when the boundary is parted into two free faces, with the guest in its lowest form on or just under either face", "methods_and_checks": ["r²SCAN relaxations, from a learned potential's search, with the other methods as single points on those structures, scaled to their own lattices. They're at 0 K, with one guest in a small periodic cell. In our tests on 14 cases in metals, twice the area moved the lowest segregation energy by 0.04 eV on average (6% of the mean size, and at most 0.20 eV), and the change in the work of separation by 0.05 eV on average (5% of the mean size, and at most 0.39 eV). Harder searches on other potentials found a form over 0.05 eV lower, in the bulk or at the boundary, in none of 40 random cases, and on the faces in 1 of 40. This sort passed its lab check, of the sign of a guest's effect on cohesion in metals. Most of those measurements are loose, and the size of the change is unchecked."], "members": [{"member": "Mo", "r²SCAN": -2.61, "PBEsol": -2.28, "RPBE": -2.44}, {"member": "W", "r²SCAN": -3.2, "PBEsol": -2.67, "RPBE": -3.13}], "agreement": {"margin": 0.05, "all methods": {"on_each_member's_sign": {"agree": 2, "disagree": 0}, "on_each_pair's_order": {"agree": 1, "disagree": 0}}, "PBEsol against r²SCAN": {"on_each_member's_sign": {"agree": 2, "disagree": 0}, "on_each_pair's_order": {"agree": 1, "disagree": 0}, "mean_difference": 0.43, "mean_absolute_difference_as_percent_of_the_mean_size": 14.8, "mean_absolute_difference_in_changes_between_members_as_percent_of_their_mean_size": 33.9}, "RPBE against r²SCAN": {"on_each_member's_sign": {"agree": 2, "disagree": 0}, "on_each_pair's_order": {"agree": 1, "disagree": 0}, "mean_difference": 0.12, "mean_absolute_difference_as_percent_of_the_mean_size": 4.1, "mean_absolute_difference_in_changes_between_members_as_percent_of_their_mean_size": 16.9}}}]}